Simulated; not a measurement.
{"capacitor": "A film of wurtzite AlN (0001), 8 cation planes thick, at the polar bulk's lattice, between RhAl(110) electrodes, polarised upwards, with one N moved from the film's outermost layer into the electrode at the bottom face", "model": "It's a periodic stack at 0 K, which starts as one domain with abrupt, coherent interfaces, though the search may move their outermost anions. One slab of the electrode joins the film's top to the next image's bottom, which shorts the capacitor. The cell's area is 83.3 Å², each plane has 10 of the film's cations, and the electrodes are strained onto it. Unless a change is named, the film starts stoichiometric, in whole bilayers. Polarisation is counted from the flat, layered form's, so it points to the metal-polar face.", "method": "Plane-wave PAW DFT in VASP 6.6.1 at 520 eV, with 2 irreducible k-points, Gaussian smearing of 0.15 eV and no spin. For each face the learned potential PET-MAD proposed structures, from a basin-hopping search of the registry and the outermost atoms' places, at one orientation of the electrode. The whole stack's atoms and its third cell vector were then relaxed in r²SCAN+rVV10, with PET-MAD proposing the steps. Every other method is a single point on that structure. In that relaxed stack PET-MAD tried 10 anions to take and 24 places for the atom. After three DFT steps its best starts had 0.00 eV and 0.39 eV over the one that was relaxed in r²SCAN+rVV10, as a neutral cell. The defect repeats every 83 Å² (1.2×10¹⁴ cm⁻²), with its nearest image 5.4 Å away. A defect can trade electrons with the electrodes, and a charged one is then a sheet of charge, which can cost more than a dilute one would. No atom enters or leaves the cell. Where atoms took each other's sites, the defect is given where it ended. The emptied site is carried with the cation planes beside it. The bands' shifts are those of the electrostatic potential at the cations. A barrier is the distance from the Fermi level to the film's band edge, extrapolated to its outermost cations along the straight line of the electrostatic potential at its middle's atoms, whose slope is the field. In a polar (001) fluorite that line is fitted with a tail from each face, which falls to 31% a plane, so its field is the one that the middle would have without the faces' distortions. r²SCAN+rVV10's edges are those of a crystal that repeats the film's middle, on a Γ-centred mesh and without spin–orbit coupling. A layer's offset is null where it lacks a fifth or more of the bulk's anions.", "known_errors": "These energies have no measured values to be checked against. Faces of nearly the same energy can have very different barriers, and the search can miss a lower one. Between HfO₂, Hf₀.₅Zr₀.₅O₂ and ZrO₂ on one electrode, beyond the usual shift between those films, 30% of the barriers differed by over 0.25 eV (14% of their mean), and the worst by 2.5 eV, which can reverse the change on switching. So such a difference may come from the face that was found, and not from the film or electrode.", "numerical_checks": "The relaxation took 5 DFT points, and left a largest force of 0.017 eV/Å. A single point with spin ended with no moment over 0.05 µB.", "doubts": ["The electrode is strained by up to 6.4%.", "Some of these results are doubtful; see the notes after them."], "the_film's_bulk": {"lattice": "stress-free", "atoms_in_its_cell": 4, "that_cell's_r²SCAN+rVV10_edges_A": [3.101, 3.101, 4.968], "angles_deg": [90.0, 90.0, 120.0], "gaps_eV": {"r²SCAN+rVV10": 4.93, "PBEsol": 4.22, "LDA": 4.32, "RPBE": 4.34, "TASK": 6.01, "HSE06": 5.67}, "the_polar_phase's_r²SCAN+rVV10_polarisation_across_the_film_uC_per_cm2": 135.2, "its_PBEsol_optical_permittivity": 4.7}, "the_electrodes": {"crystal": "CsCl-type RhAl", "face": "RhAl(110)", "r²SCAN+rVV10_bulk_a_b_c_A": [2.975, 2.975, 2.975], "principal_strains_to_fit_the_film_percent": [6.4, 4.2], "atomic_planes": 5, "atoms_in_its_first_plane": {"Al": 6, "Rh": 6}}, "energy_to_make_it_eV": {"r²SCAN+rVV10": 2.74, "PBEsol": 2.47, "LDA": 2.37, "RPBE": 2.76, "the_methods_agree_in_sign": "yes", "PBEsol_on_a_finer_k-mesh": 2.38}, "without_the_defect": {"outcome": "It stays polar, with 100% of the bulk's polarisation across its middle.", "r²SCAN+rVV10_barriers_at_the_bottom_and_top_eV": {"for_electrons": [3.12, 2.97], "for_holes": [1.8, 1.95]}}, "r²SCAN+rVV10_surroundings": {"the_emptied_site": {"height_above_the_bottom_cation_plane_A": -0.47, "its_nearest_atoms_before_A": "Al 1.84; Al 1.85; Al 1.85; Rh 2.20; Al 2.96; N 2.99; Al 3.00", "and_after_A": "Rh 1.52; Al 1.79; Al 1.80; Al 1.84; N 2.91; N 2.95; N 2.96; Al 2.97"}, "the_moved_or_added_atom": {"height_above_the_bottom_cation_plane_A": -3.0, "its_nearest_atoms_A": "Al 1.89; Al 1.91; Al 1.95; Rh 2.24; Rh 2.28; Al 2.60; N 2.88; Al 2.94", "Bader_charge_e": -2.03, "depth_past_the_electrode's_first_plane_of_metal_A": 0.52}, "electrons_that_the_electrode's_own_atoms_gain_at_the_bottom_and_top_by_Bader": [-0.21, -0.17], "cation_planes_from_the_bottom": {"height_A": [0.0, 2.48, 4.97, 7.45, 9.94, 12.42, 14.9, 17.43], "cations'_offset_above_their_layer's_anions_A": [0.54, 0.58, 0.59, 0.59, 0.59, 0.59, 0.59, 0.62], "that_offset_in_the_bulk_A": [0.59, 0.59, 0.59, 0.59, 0.59, 0.59, 0.59, 0.59], "states_at_the_Fermi_level_per_eV_and_cation": [0.0091, 0.00095, 9.5e-05, 1.6e-05, 4.9e-05, 0.00037, 0.0051, 0.016], "cations'_mean_Bader_charge_e": [2.35, 2.4, 2.4, 2.4, 2.4, 2.4, 2.4, 2.22], "that_offset_without_the_defect_A": [0.57, 0.58, 0.59, 0.59, 0.59, 0.59, 0.59, 0.62], "the_defect's_shift_of_the_bands_against_the_Fermi_level_eV": [-0.05, 0.01, 0.01, 0.01, 0.01, 0.02, 0.02, 0.02]}}, "r²SCAN+rVV10_structure": {"formula": "N80Al110Rh30", "cell_A": [[0.0, 5.371, 0.0], [-15.503, 0.0, 0.0], [0.722, 1.533, 30.538]], "only_these_atoms_are_printed": "those within 4.5 Å of the defect", "the_emptied_site_x_y_z_A": [-4.61, 0.98, -0.47], "atoms_x_y_z_A": "Al -7.83 4.78 -6.59; Rh -5.21 0.21 -6.54; Al -5.17 2.87 -6.52; Al -9.14 3.01 -4.71; Rh -6.61 3.74 -4.71; Rh -9.15 0.34 -4.64; Rh -3.90 2.01 -4.55; Al -3.95 4.76 -4.45; Al -6.37 1.09 -4.35; N -6.09 5.09 -3.00; Rh -7.93 2.24 -2.77; Rh -10.11 3.90 -2.67; Rh -3.00 3.54 -2.51; Al -7.90 5.17 -2.39; Al -5.60 3.38 -2.35; Al -2.17 1.09 -2.33; Rh -4.58 1.09 -1.98; N -7.75 0.88 -0.70; N -9.29 3.67 -0.54; N -6.13 3.63 -0.52; N -1.50 1.06 -0.51; N -3.02 3.74 -0.40; Al -6.11 0.09 -0.08; Al -7.73 2.73 -0.07; Al -4.54 2.76 0.00; Al -3.08 0.15 0.01; Al -1.47 2.86 0.03; Al -9.29 0.07 0.04; N -6.15 0.11 1.84; N -7.72 2.76 1.85; N -4.60 2.77 1.90; N -3.08 0.14 1.91; N -1.49 2.81 1.93; Al -6.17 3.67 2.43; Al -7.70 0.99 2.47; Al -3.06 3.70 2.47; Al -4.62 1.00 2.50; Al -1.52 1.03 2.50"}, "notes_on_the_results": {"doubts": ["In this stack, the bottom electrode's plane 1, counted from the film, rearranged, with atoms 0.5 Å (rms) from its crystal's sites.", "In the capacitor that it's compared with, a finer k-mesh moves PBEsol's barriers by up to 0.031 eV (0.7% of its gap), and the voltage across the film from -0.165 to -0.217 V (by 31%)."]}, "run_times": ["r²SCAN+rVV10 relaxation of the film's bulk crystal in VASP (4 atoms): 126 s on 32 vCPUs (AMD EPYC).", "r²SCAN+rVV10, PBEsol, LDA, RPBE, TASK band edges of the film's bulk crystal in VASP (4 atoms): 22 s on 32 vCPUs (AMD EPYC).", "HSE06 band edges of the film's bulk crystal in VASP (4 atoms): 49 s on 32 vCPUs (AMD EPYC).", "r²SCAN+rVV10 Berry phases and PBEsol optical permittivity of the film's bulk crystal in VASP (4 atoms): 206 s on 32 vCPUs (Intel Xeon).", "r²SCAN+rVV10 relaxation of an electrode's bulk crystal in VASP (2 atoms): 98 s on 16 vCPUs (AMD EPYC).", "search for an interface's structure with the learned potential PET-MAD, 2 runs (140 atoms): 493 to 570 s each on 32 vCPUs (AMD EPYC).", "first relaxation of a capacitor with the learned potential PET-MAD (220 atoms): 25 s on 8 vCPUs (AMD EPYC).", "r²SCAN+rVV10 relaxation of a capacitor in VASP, with steps from PET-MAD, 4 runs (220 atoms): 1,241 to 2,725 s each on 32 vCPUs (AMD EPYC, Intel Xeon).", "search for a defect's site with the learned potential PET-MAD, 2 runs (220 atoms): 274 to 279 s each on 32 vCPUs (AMD EPYC).", "r²SCAN+rVV10 single point of a capacitor in VASP, with Bader charges by critic2, 2 runs (220 atoms): 958 to 1,058 s each on 32 vCPUs (AMD EPYC, Intel Xeon).", "PBEsol, LDA, RPBE single points of a capacitor in VASP, 2 runs (220 atoms): 930 to 1,003 s each on 32 vCPUs (AMD EPYC).", "PBEsol single point of a capacitor in VASP, 2 runs (220 atoms): 779 to 922 s each on 32 vCPUs (AMD EPYC).", "r²SCAN+rVV10 single point of a capacitor with spin in VASP, 2 runs (220 atoms): 1,773 to 1,808 s each on 32 vCPUs (AMD EPYC, Intel Xeon).", "TASK single point of a capacitor in VASP (220 atoms): 871 s on 32 vCPUs (AMD EPYC).", "r²SCAN+rVV10 band edges and Berry phase of a crystal that repeats the film's middle in VASP (4 atoms): 68 s on 32 vCPUs (AMD EPYC)."]}